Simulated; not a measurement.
{"title": "Cd dissolved in ordered Ti₂CN", "series": ["Cd in conducting nitrides, between the sites", "Cd in conducting nitrides, on a metal's site", "Cd in conducting nitrides, on a non-metal's site", "Guests in ordered Ti₂CN, between the sites", "Guests in ordered Ti₂CN, on the C site", "Guests in ordered Ti₂CN, on the N site", "Guests in ordered Ti₂CN, on the Ti site"], "method": "Plane-wave PAW DFT in our DFT code, in a neutral periodic cell of the ideal crystal, of fixed size, at 0 K, with no zero-point energy or spin–orbit coupling. The learned potential PET-OMat-S 1.0 proposed starting structures, and gives none of the values. r²SCAN relaxed them with quicker settings: a 2×2×2 k-mesh, a smearing of 0.2 eV, coarser grids, larger cores for a host's late metals, and plane waves that fade out around 390 eV. r²SCAN's energies are single points at those structures, on a 6×6×6 mesh (interpolated from a coarser one) with that cutoff at 510 eV and a search for lower electronic and magnetic states, and are extrapolated from a smearing of 0.1 eV to none. PBEsol, RPBE and optB86b-vdW gave single points on the coarse mesh, with spin only where r²SCAN has moments and with those structures stretched to each one's own lattice, and take r²SCAN's correction for the mesh.", "definitions": "A solution energy is that of putting one guest atom in the crystal, and is positive where that costs energy. The guest comes from hexagonal close-packed Cd. A removed host atom joins its own pure element (hexagonal close-packed Ti; diamond; N₂ gas), so energies for different sites aren't for one equilibrium. A relaxation volume is by how much the defect would swell the crystal at a fixed shape (which the bulk modulus also assumes), from the cell's pressure. The strain energy is roughly what that swelling would take off the solution energy, and hasn't been taken off.", "known_errors": "These solution energies haven't been checked against measurements. In tests, a final mesh 1.6 times as dense moved 9 solution energies by 0.03 eV on average (0.9% of their size, and 0.06 eV at most). Cells of twice the size moved 15 solution energies by 0.05 eV on average (1.4% of their size, and 0.19 eV at most). VASP in our DFT code's place moved 9 solution energies by 0.01 eV on average (0.3% of their size, and 0.03 eV at most).", "host": {"name": "ordered Ti₂CN", "structure": "rock salt with C and N in the γ-LiFeO₂ order, as a model of the random alloy", "space_group": "I4_1/amd (141)", "r²SCAN lattice constants, Å": [4.272, 4.272, 8.582], "r²SCAN bulk modulus, GPa": 280, "supercell": "128 sites, at least 12.08 Å from their images", "formation energy, eV per atom": {"r²SCAN": -1.54, "PBEsol": -1.47, "RPBE": -1.24, "optB86b-vdW": -1.49}, "r²SCAN mean Bader charges, e": {"Ti": 1.83, "C": -1.9, "N": -1.76}}, "sites": {"on the Ti site": {"solution energy, eV": {"against pure Ti": {"r²SCAN": 6.63, "PBEsol": 6.85, "RPBE": 6.51, "optB86b-vdW": 6.73}}, "agreement": "r²SCAN, PBEsol, RPBE and optB86b-vdW put it from 6.51 to 6.85 eV, a spread of 5% of r²SCAN's value.", "in r²SCAN": {"guest's nearest atoms' distances, Å": {"C": [2.24, 2.24, 2.25], "N": [2.3, 2.3, 2.32]}, "guest's Bader charge, e": 0.99, "guest's Bader volume, Å³": 11.8, "guest's moment, μB": 0.0, "relaxation volume, Å³": 7.1, "those distances in the perfect crystal, Å": {"C": [2.12, 2.14, 2.14], "N": [2.14, 2.14, 2.17]}, "guest's distance from the site, Å": 0.02, "largest move of a host atom, Å": 0.16, "strain energy of the fixed cell, eV": 0.04, "atoms around the guest (x y z from it, Å)": "C 0.00 2.24 -0.05; C 0.00 -2.24 -0.05; C 0.00 0.00 2.25; N 2.30 0.00 -0.06; N -2.30 0.00 -0.06; N 0.00 0.00 -2.32; Ti 0.00 -2.14 2.06; Ti 0.00 2.14 2.06; Ti 2.14 0.00 2.14; Ti -2.14 0.00 2.14; Ti 2.15 -2.14 -0.07; Ti 2.15 2.14 -0.07; Ti -2.15 -2.14 -0.07; Ti -2.15 2.14 -0.07; Ti 0.00 -2.15 -2.17; Ti 0.00 2.15 -2.17; Ti 2.14 0.00 -2.23; Ti -2.14 0.00 -2.23"}}, "on the C site": {"solution energy, eV": {"against pure C": {"r²SCAN": 7.99, "PBEsol": 7.24, "RPBE": 7.41, "optB86b-vdW": 7.32}}, "agreement": "r²SCAN, PBEsol, RPBE and optB86b-vdW put it from 7.24 to 7.99 eV, a spread of 9% of r²SCAN's value.", "in r²SCAN": {"guest's nearest atoms' distances, Å": {"Ti": [2.41, 2.41, 2.41, 2.41, 2.44, 2.45], "C": [3.02, 3.02, 3.03, 3.03], "N": [3.04, 3.04, 3.04, 3.04, 3.04, 3.04, 3.04, 3.04]}, "guest's Bader charge, e": -0.42, "guest's Bader volume, Å³": 16.5, "guest's moment, μB": 0.0, "relaxation volume, Å³": 16.1, "those distances in the perfect crystal, Å": {"Ti": [2.12, 2.12, 2.14, 2.14, 2.14, 2.14]}, "guest's distance from the site, Å": 0.0, "largest move of a host atom, Å": 0.32, "strain energy of the fixed cell, eV": 0.18, "atoms around the guest (x y z from it, Å)": "Ti 0.00 2.41 0.00; Ti 0.00 -2.41 0.00; Ti 2.41 0.00 -0.01; Ti -2.41 0.00 -0.01; Ti 0.00 0.00 2.44; Ti 0.00 0.00 -2.45; C 0.00 -2.14 2.14; C 0.00 2.14 2.14; C 2.14 0.00 -2.14; C -2.14 0.00 -2.14; N -2.15 -2.15 0.00; N -2.15 2.15 0.00; N 0.00 -2.14 -2.15; N 2.15 -2.15 0.00; N 0.00 2.14 -2.15; N 2.15 2.15 0.00; N 2.14 0.00 2.15; N -2.14 0.00 2.15"}}, "on the N site": {"solution energy, eV": {"against pure N": {"r²SCAN": 9.22, "PBEsol": 8.8, "RPBE": 8.13, "optB86b-vdW": 8.79}}, "agreement": "r²SCAN, PBEsol, RPBE and optB86b-vdW put it from 8.13 to 9.22 eV, a spread of 12% of r²SCAN's value.", "in r²SCAN": {"guest's nearest atoms' distances, Å": {"Ti": [2.43, 2.43, 2.44, 2.44, 2.45, 2.45], "C": [3.02, 3.02, 3.02, 3.02, 3.03, 3.03, 3.04, 3.04], "N": [3.05, 3.05, 3.05, 3.05]}, "guest's Bader charge, e": -0.32, "guest's Bader volume, Å³": 16.3, "guest's moment, μB": 0.0, "relaxation volume, Å³": 17.9, "those distances in the perfect crystal, Å": {"Ti": [2.14, 2.14, 2.14, 2.14, 2.17, 2.17]}, "guest's distance from the site, Å": 0.0, "largest move of a host atom, Å": 0.31, "strain energy of the fixed cell, eV": 0.22, "atoms around the guest (x y z from it, Å)": "Ti 0.00 0.00 -2.43; Ti 0.00 0.00 2.43; Ti 0.00 2.44 0.00; Ti 0.00 -2.44 0.00; Ti -2.45 0.00 0.01; Ti 2.45 0.00 0.01; C -2.14 2.13 0.00; C 2.14 2.13 0.00; C -2.14 -2.14 0.00; C 2.14 -2.14 0.00; C 0.00 2.14 -2.15; C 0.00 -2.14 -2.15; C -2.15 0.00 2.15; C 2.15 0.00 2.15; N 0.00 2.14 2.17; N 0.00 -2.14 2.17; N -2.15 0.00 -2.17; N 2.15 0.00 -2.17"}}, "added, as an interstitial": {"solution energy, eV": {"r²SCAN": 12.07, "PBEsol": 11.58, "RPBE": 11.3, "optB86b-vdW": 11.56}, "agreement": "r²SCAN, PBEsol, RPBE and optB86b-vdW put it from 11.30 to 12.07 eV, a spread of 6% of r²SCAN's value.", "in r²SCAN": {"form": "The guest is on a site of N, 0.05 Å from its centre. An atom of N (2.1 Å from the guest) lies off the sites, 1.33 Å from an atom of C.", "guest's nearest atoms' distances, Å": {"N": [2.11], "Ti": [2.41, 2.41, 2.45, 2.47, 2.49, 2.54]}, "guest's Bader charge, e": -0.11, "guest's Bader volume, Å³": 15.4, "guest's moment, μB": 0.0, "relaxation volume, Å³": 27.4, "atoms around the guest (x y z from it, Å)": "N -1.54 0.41 1.38; Ti 2.41 -0.01 0.02; Ti -0.03 -0.01 -2.41; Ti -0.05 -2.45 0.00; Ti -0.04 2.47 -0.01; Ti 0.03 -0.02 2.49; Ti -2.54 -0.03 -0.21; C 2.09 2.14 0.02; C 2.09 -2.14 0.02; N 2.10 0.00 -2.16; C -0.04 2.15 -2.14; C 2.11 -0.01 2.18; C -0.05 -2.15 -2.14; N -0.05 -2.13 2.18; C -2.18 -2.13 0.01; N -2.20 -0.01 -2.19; N 0.01 2.20 2.21; C -2.20 2.20 -0.06; C -2.26 -0.09 2.38", "strain energy of the fixed cell, eV": 0.52}}}, "run_times": ["r²SCAN relaxation of the perfect supercell, in our DFT code (128 atoms): 63 s on 16 vCPUs (AMD EPYC).", "r²SCAN single points at the full cutoff, on the fine mesh with a search for lower electronic states, and on the coarse mesh, in our DFT code (128 atoms): 909 s on 16 vCPUs (AMD EPYC).", "single points in PBEsol, RPBE, optB86b-vdW, in our DFT code (128 atoms): 143 s on 8 vCPUs (AMD EPYC).", "relaxations of a reference crystal or molecule in each functional, in our DFT code, 10 runs (2 to 8 atoms): 5 to 119 s each on 8 vCPUs (AMD EPYC).", "a search for single sites' forms with the learned potential PET-OMat-S 1.0, which only proposes structures, 3 runs (128 atoms): 50 to 53 s each on 4 vCPUs (Intel Xeon).", "r²SCAN relaxations of one site, in our DFT code, 3 runs (128 atoms): 95 to 122 s each on 8 vCPUs (AMD EPYC 9755).", "r²SCAN single points at the full cutoff, on the fine mesh with a search for lower electronic states, and on the coarse mesh, in our DFT code, 7 runs (128 to 129 atoms): 38 to 53 s each on one H100.", "single points in PBEsol, RPBE, optB86b-vdW, in our DFT code, 4 runs (128 to 129 atoms): 11 to 34 s each on one H100.", "a search for forms and paths with the learned potential PET-OMat-S 1.0, which only proposes structures, 2 runs (129 atoms): 1,962 to 3,035 s each on 8 vCPUs (AMD EPYC).", "a stretch of the search for the lowest path, which is many r²SCAN relaxations and elastic bands, in our DFT code (129 atoms): 366 s on one H100."]}